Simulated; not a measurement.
{"material": "I4₁/amd Sn(110) on Fm-3m PbSe(110)", "family": "metals on semiconductors and insulators", "design": {"substrate": "PbSe", "film": "Sn", "fit": 1}, "method": "One abrupt interface between two stoichiometric slabs in vacuum, at 0 K, with the film strained to the substrate. Indices are on the axes of each space group's standard setting. Each crystal was relaxed beforehand in r²SCAN+rVV10 in VASP. The learned potential PET-MAD ranked its faces and endings, and with D3 chose the arrangement, and but for magnetic metals and some other magnets set the film's thinning and inner displacements and each slab's far face, which DFT holds as they are. r²SCAN+rVV10 in our DFT code (PAW, 480 eV, dipole correction) relaxed up to 6 Å on each side of the interface, and the same atoms of each slab alone, for up to three pairs of endings. The values are those of the pair with the highest work of separation less the cost of its two cuts, which is the potential's less what the bare slabs gain in DFT. Band edges are those of the unstrained bulk crystals in HSE06, plus any spin–orbit shift, lined up by the atoms' potentials in each slab's middle, and followed to the interface along any field there. The spin–orbit shifts of PbSe are HSE06's own, on that build. They're how far the whole zone's edges move, against the mean potential, when the coupling is turned on.", "check_against_measurements": {"summary": "The barriers were compared with published measurements on 249 pairs, whatever face was measured and with a pair's two barriers related by its measured gap, and were 0.45 eV off for electrons and 0.53 for holes (root mean square), with the largest misses on wide gaps. Their differences between two substrates under one metal beat predicting none, though for electrons only narrowly without the gaps of over 5 eV, but those between two metals on one substrate didn't: they were 0.44 eV off against 0.38, though 70% of those measured at 0.2 eV or more had the right sign. The works were compared with those of 62 pairs, mostly from liquid drops on ceramics or glass and then raised by 28% (the median by which the solid metals' calculated surface energies exceed their liquids' measured surface tensions), and were 0.76 J/m² too high on average, most of all on nitrides, SiC and diamond, and their differences were worse than predicting none (1.04 against 0.54 J/m²). The dipole is unchecked. Where two metals' barriers were calculated to differ by 0.65 eV or more, the measured difference was typically a third of that, so a ranking of metals is the calculation's, and may not hold in real contacts. The 25 electron barriers that were calculated at 0.6 eV or less, with 1.5 eV or more for holes, were 0.5 eV too low on average. About a fifth of the library was added after this comparison: most of its magnets, ordered alloys and semimetals, every crystal of over 24 atoms, and those with Pr, Nd or a noble gas. Eleven electron barriers with those metals, seven of them Cr's, were then 0.77 eV off, or 0.43 without Cr on BN, which was 2.2 eV too low. Three more were stopped unfinished.", "properties": {"electron barrier": {"bar": "missed, with an error in a change of substrate of 0.63 eV, against a bar of 0.40 and 1.31 for predicting no change", "least_change_taken_as_resolved": "0.65 eV"}, "hole barrier": {"bar": "missed, with an error in a change of substrate of 0.80 eV, against a bar of 0.40 and 1.71 for predicting no change", "least_change_taken_as_resolved": "0.8 eV"}}, "failed": {"a barrier's change between two metals on one substrate": "an error of 0.44 eV, against a bar of 0.40 and 0.38 for predicting no change", "work of separation": "an error in a change of 1.04 J/m², against a bar of 0.45 and 0.54 for predicting no change"}}, "known_limit": "Against measurements of liquid metals on crystals with a gap, this method's works of separation did worse than predicting no change. They are those of ideal, clean faces, and can be many times the measured ones, above all on diamond, SiC and nitrides. Our DFT code often warns that a k-mesh, which is shifted off Γ, lacks the crystal's symmetry. For 107 bulk crystals with that warning, the HSE06 gaps were within 0.1 eV of VASP's. Its effect on the slabs is untested.", "warnings": ["Nothing tests how far the two crystals would react in time, or whether this interface could be grown. Other faces, endings or oxygen contents can give very different values."], "caution": "Some of these results are doubtful; see the notes after them.", "substrate": {"formula": "PbSe", "space_group": "Fm-3m", "lattice_lengths_A": [6.145, 6.145, 6.145], "face": "(110)", "cells_in_the_ending": 1, "outer_planes_before_relaxing": "PbSe, PbSe at 2.2 Å", "on_the_relaxed_bare_face": "each element's outermost atom lies at a depth of 0.0 Å for Se and 0.1 Å for Pb", "hse06_gap_eV": 0.15, "r2scan_rvv10_gap_without_spin_orbit_coupling_eV": 0.57, "spin_orbit_coupling_included": true, "bare_ionisation_energy_eV": 4.69, "bare_electron_affinity_eV": 4.53}, "film": {"formula": "Sn", "space_group": "I4_1/amd", "lattice_lengths_A": [5.836, 5.836, 3.185], "face": "(110)", "cells_in_the_ending": 1, "outer_planes_before_relaxing": "Sn, Sn at 2.1 Å", "note": "The lattice lengths are the unstrained crystal's, and the bare levels the strained film's.", "bare_work_function_eV": 4.57}, "fit": "4 cells of Sn(110) on 2 of PbSe(110), with [1-1-1] along [1-10], in 53.4 Å² and 68 atoms; the film is strained by +3.5% and −1.9% in the plane and −0.3% along its normal", "values": {"electron_barrier_eV": null, "hole_barrier_eV": null, "work_of_separation_J_per_m2": 0.8, "shortest_distance_across_A": 2.72, "interface_dipole_eV": null}, "standard_errors": {"electron_barrier_eV": null, "hole_barrier_eV": null, "interface_dipole_eV": null}, "definitions": {"electron_barrier_eV": "The substrate's conduction edge less the Fermi level.", "hole_barrier_eV": "The Fermi level less the substrate's valence edge.", "work_of_separation_J_per_m2": "The energy to part the interface into two relaxed slabs, with the film still strained.", "shortest_distance_across_A": "The shortest distance between an atom of the substrate and one of the film.", "interface_dipole_eV": "How far joining raises the film's levels against the substrate's, from where a common vacuum level puts them.", "standard_errors": "Rough allowances for tied endings, a field in a slab, charge in r²SCAN's bands or a semimetal's gap on the k-mesh. They aren't statistical, and leave out the method's own error."}, "search": ["the learned potential PET-MAD, with D3's dispersion, relaxed 32 placings, and has a work of separation of 0.61 J/m² for this one", "PbSe ends, before relaxing and in one cell of its face, in PbSe, PbSe at 2.2 Å", "Sn ends, before relaxing and in one cell of its face, in Sn, Sn at 2.1 Å"], "other_endings": [], "bonding": "shortest distance across 2.72 Å (Sn–Se, the film's atom first); contacts within 1.17 times their covalent radii and 0.7 Å of both atoms' shortest: Sn–Se 3.7 per nm² at 2.72–2.84 Å, Sn–Pb 5.6 per nm² at 3.16–3.27 Å", "structure": {"cell_A": [[4.345, 0.0, 0.0], [0.0, 12.29, 0.0], [0.0, 0.0, 48.0]], "symbols": "Pb Se Pb Se Pb Se Pb Se Pb Se Pb Se Pb Se Pb Se Pb Se Pb Se Pb Se Pb Se Pb Se Pb Se Pb Se Pb Se Pb Se Pb Se Pb Se Pb Se Pb Se Pb Se Sn Sn Sn Sn Sn Sn Sn Sn Sn Sn Sn Sn Sn Sn Sn Sn Sn Sn Sn Sn Sn Sn Sn Sn", "substrate_atoms": 44, "positions_from_the_learned_potential_A": [[0.0, 0.2, 6.86], [4.34, 2.99, 6.83], [2.17, 3.08, 8.77], [2.17, 12.28, 8.79], [0.0, 0.03, 11.18], [0.0, 3.04, 11.18], [2.17, 3.07, 13.26], [2.17, 0.0, 13.26], [0.0, 0.0, 15.43], [0.0, 3.07, 15.43], [2.17, 3.07, 17.61], [2.17, 0.0, 17.61], [0.0, 0.0, 19.78], [0.0, 3.07, 19.78], [2.17, 3.07, 21.95], [2.17, 0.0, 21.95], [4.33, 0.01, 24.08], [0.02, 3.06, 24.11], [2.15, 3.13, 26.33], [2.3, 0.0, 26.3], [0.09, 0.07, 28.32], [0.03, 3.02, 28.47], [0.0, 6.34, 6.86], [4.34, 9.13, 6.83], [2.17, 9.23, 8.77], [2.17, 6.14, 8.79], [0.0, 6.17, 11.18], [0.0, 9.18, 11.18], [2.17, 9.22, 13.26], [2.17, 6.14, 13.26], [0.0, 6.14, 15.43], [0.0, 9.22, 15.43], [2.17, 9.22, 17.61], [2.17, 6.14, 17.61], [0.0, 6.14, 19.78], [0.0, 9.22, 19.78], [2.17, 9.22, 21.95], [2.17, 6.14, 21.95], [4.28, 6.15, 24.14], [4.33, 9.21, 24.12], [2.12, 9.18, 26.36], [2.03, 6.14, 26.32], [3.99, 6.18, 28.6], [4.3, 9.13, 28.46], [2.12, 8.71, 41.17], [4.3, 8.7, 39.15], [2.66, 7.17, 37.08], [3.67, 10.45, 34.96], [2.31, 8.46, 32.74], [0.1, 9.67, 31.16], [1.04, 11.78, 41.17], [3.21, 11.77, 39.15], [1.57, 10.24, 37.08], [2.64, 1.53, 35.07], [1.24, 11.86, 33.21], [3.13, 0.14, 31.13], [4.3, 2.56, 41.17], [2.12, 2.55, 39.15], [0.49, 1.02, 37.08], [1.61, 4.43, 35.0], [0.06, 2.39, 32.87], [2.06, 3.06, 30.73], [3.21, 5.63, 41.17], [1.04, 5.62, 39.15], [3.74, 4.1, 37.08], [0.48, 7.58, 34.98], [3.78, 5.5, 32.96], [1.67, 6.04, 30.99]], "relaxed_positions_A": [[0.0, 0.2, 6.86], [4.34, 2.99, 6.83], [2.17, 3.08, 8.77], [2.17, 12.28, 8.79], [0.0, 0.03, 11.18], [0.0, 3.04, 11.18], [2.17, 3.07, 13.26], [2.17, 0.0, 13.26], [0.0, 0.0, 15.43], [0.0, 3.07, 15.43], [2.17, 3.07, 17.61], [2.17, 0.0, 17.61], [0.0, 0.0, 19.78], [0.0, 3.07, 19.78], [2.17, 3.07, 21.95], [2.17, 0.0, 21.95], [4.38, 0.0, 24.09], [-0.05, 3.07, 24.15], [2.2, 3.1, 26.35], [2.22, -0.0, 26.26], [0.15, 0.07, 28.36], [-0.08, 3.06, 28.55], [0.0, 6.34, 6.86], [4.34, 9.13, 6.83], [2.17, 9.23, 8.77], [2.17, 6.14, 8.79], [0.0, 6.17, 11.18], [0.0, 9.18, 11.18], [2.17, 9.22, 13.26], [2.17, 6.14, 13.26], [0.0, 6.14, 15.43], [0.0, 9.22, 15.43], [2.17, 9.22, 17.61], [2.17, 6.14, 17.61], [0.0, 6.14, 19.78], [0.0, 9.22, 19.78], [2.17, 9.22, 21.95], [2.17, 6.14, 21.95], [4.3, 6.16, 24.14], [4.33, 9.21, 24.12], [2.15, 9.23, 26.33], [2.04, 6.13, 26.33], [4.12, 6.19, 28.52], [4.33, 9.16, 28.43], [2.34, 8.97, 41.2], [4.51, 8.96, 39.18], [2.87, 7.43, 37.11], [3.84, 10.31, 34.87], [2.38, 8.43, 32.63], [0.15, 9.96, 31.02], [1.25, 12.05, 41.2], [3.42, 12.03, 39.18], [1.78, 10.51, 37.11], [2.92, 1.6, 35.16], [1.56, 11.93, 33.53], [2.35, -0.25, 30.76], [4.51, 2.83, 41.2], [2.34, 2.82, 39.18], [0.7, 1.29, 37.11], [1.79, 4.38, 34.96], [0.29, 2.49, 32.96], [2.56, 2.89, 30.82], [3.42, 5.9, 41.2], [1.25, 5.89, 39.18], [3.96, 4.36, 37.11], [0.67, 7.51, 34.97], [3.91, 5.54, 32.92], [1.78, 5.92, 30.94]], "largest_force_eV_per_A": 0.043}, "notes_on_the_results": {"warnings": ["Spin–orbit coupling may close or invert PbSe's gap, so its edges may be out by a few tenths of an eV.", "In the joined cell, through much of the slab of Sn, some distances between neighbours have changed by about 0.5 Å beyond any strain, so it may no longer have the structure that is named.", "The comparison with measurements had no search of the whole zone, and took every spin–orbit shift from r²SCAN, so it doesn't test how the edges of PbSe are found here."], "why_null": "Values of electron_barrier_eV, hole_barrier_eV and interface_dipole_eV that aren't known to be sound are left out."}, "run_times": ["structure search with the learned potential PET-MAD and D3 (68 atoms): 96 s on 16 vCPUs (AMD EPYC).", "r²SCAN+rVV10 potentials and edges of a bulk crystal in our DFT code (2 atoms): 4 s on 16 vCPUs (AMD EPYC).", "HSE06 band edges of a bulk crystal in our DFT code (2 atoms): 6 s on 16 vCPUs (AMD EPYC).", "r²SCAN+rVV10 relaxation of a slab in our DFT code, 3 runs (24 to 68 atoms): 46 to 314 s each on 16 vCPUs (AMD EPYC, Intel Xeon).", "r²SCAN+rVV10 single point of a slab in our DFT code, 3 runs (24 to 68 atoms): 58 to 585 s each on 16 vCPUs (Intel Xeon).", "HSE06 band edges of PbSe, at listed points and over the zone, in our DFT code (2 atoms): 9 s on 16 vCPUs (Intel Xeon).", "HSE06 band edges of PbSe over the zone, without and with spin–orbit coupling, each started from r²SCAN, in our DFT code (2 atoms): 41 s on 16 vCPUs (Intel Xeon)."]}